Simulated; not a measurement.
{"formula": "Mg3Ta2O8", "space_group": "Cmce", "property": "pair of antisites", "of": {"defect": "Mg and Ta on each other's sites", "charge": 0}, "method": {"name": "r²SCAN supercell, relaxed in a fixed cell", "program": "dft", "known_error": "It wasn't checked against measurement; in our tests larger cells changed it by up to 0.52 eV, and may change it by more where the two atoms aren't neighbours or leave their sites."}, "notes": ["Two nearby atoms of unlike elements, from among Mg and Ta, were exchanged in a supercell of 78 atoms that repeats every 10.5 Å, and all atoms were relaxed in the fixed cell.", "Only the neutral defect was calculated, though in a crystal with a gap a charged one may cost less.", "An element's sites are numbered in the order in which the structure lists them.", "The values leave out spin–orbit coupling.", "The remaining notes are on the crystal's structure and ground state.", "In a wide-gap oxide of Ti, V, Nb, Ta, Mo or W, the gap in r²SCAN is typically 0 to 15% below the measured edge of absorption, by our tests."], "caution": "The crystal's structure or ground state is in some doubt; see the notes after the results.", "values": {"energy_to_exchange_two_nearby_atoms_eV": 3.54}, "structure": {"cell": {"a": 6.126, "b": 11.873, "c": 8.571}, "sites": [["Mg", "4a", 0, 0, 0], ["Mg", "8e", 0.25, 0.1309, 0.25], ["Ta", "8f", 0, 0.1246, 0.6175], ["O", "8f", 0, 0.0003, 0.2428], ["O", "8f", 0, 0.2431, 0.232], ["O", "16g", 0.2421, 0.116, 0.4913]], "relaxed_in": "r²SCAN", "starting_structure": "a guess, made by putting other elements into another crystal's structure, and relaxing or resizing it with learned potentials"}, "ground_state": {"method": "r²SCAN", "program": "dft", "energy_above_hull_meV_per_atom": 77, "magnetic_order": "none"}, "notes_on_the_results": {"notes": ["The cheapest pair is Mg2–Ta (3.50 Å), whose exchange takes 3.54 eV.", "The mean distance to the atoms that were nearest to each site goes from 2.10 to 2.00 Å with Ta on Mg2's site (6 O, which end at 1.82 to 2.14 Å) and from 1.86 to 1.99 Å with Mg on Ta's site (4 O, which end at 1.89 to 2.10 Å). The distances that shorten by 0.4 Å or more, to under 3.6 Å, are 1 O–Ta from 3.35 to 2.18 Å, 1 Mg–Ta from 3.55 to 3.11 Å, 1 O–Ta from 3.58 to 3.17 Å, 1 O–O from 2.94 to 2.51 Å and 1 O–O from 4.05 to 3.26 Å. One O atom moves by 0.8 Å.", "The crystal's gap in r²SCAN is 5.38 eV, and the swap leaves 10.0 electrons in it, about 0.6 eV above the valence band, and 2.0 electrons in it, about 1.5 eV above the valence band, and 2.0 empty states in it, about 4.1 eV above the valence band, and 4.0 empty states in it, about 4.6 eV above the valence band. Further filled levels lie up to about 0.1 eV above the valence band.", "A learned potential (PET-OMat) gave DFT its first guesses, and found no other low minimum by pushing the atoms around this pair, leaving aside any in which it goes back. Also relaxed: Mg1–Ta (3.55 Å), 0.20 eV higher; Mg1–Ta (3.60 Å), 0.27 eV higher; Mg2–Ta (3.58 Å), 0.38 eV higher; Mg2–Ta (3.47 Å), 0.58 eV higher.", "The remaining notes are on the crystal's structure and ground state.", "Another structure of this formula, one built by analogy with a form of Zn₃Ta₂O₈, in space group C2/c, lies 20 meV per atom below the crystal."]}, "run_times": {"this_property": ["The learned potential PET-OMat, relaxations of a supercell with an antisite pair (78 atoms, 5 defect positions): 2.1 min on 16 vCPUs (AMD EPYC).", "r²SCAN relaxation in a fixed cell, 7 runs (78 atoms, 6 k-points): from 16 s (5 steps) to 46 s (11 steps) on 16 vCPUs (AMD EPYC), summing to 3.4 min.", "r²SCAN single point, 14 runs: from 16 s (26 atoms, 72 k-points) to 40 s (78 atoms, 24 k-points) on 16 vCPUs (AMD EPYC), summing to 5.8 min.", "r²SCAN single point (26 atoms, 18 k-points): 8 s on 4 vCPUs (AMD EPYC).", "Together these used 3.0 vCPU-hours.", "Its runs, timed or not, include those on the perfect crystal."]}}